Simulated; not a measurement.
{"reaction": "ZrCl4 + SiF2 → Zr(SiClF2)Cl3", "what": "Insertion in the gas: SiF2 inserts into the Zr–Cl bond.", "about": "One reaction of two uncharged molecules in the gas. The first is a precursor for atomic layer or chemical vapour deposition, a fragment of one or the product of its earlier exchanges, and the other a co-reactant, etchant, by-product or radical that it may meet. Such reactions run where doses overlap, and are only analogues of those on a surface. The reaction was listed by rule, so the same pair may react faster in another way, and its molecules may never have been made. Each is taken as a monomer, though some, such as BH3 and many of Al's, dimerise. Formulas show which atoms are joined, and no multiple bonds.", "method": {"program": "PySCF 2.15.1, in Gaussian basis sets with density fitting. Elements beyond Kr have scalar-relativistic core potentials, and lighter ones no relativity.", "search": "The learned potential OrbMol-v2 searched each molecule's shapes, conformers and spins. It sought the path from random guesses with the bonds half made, and by drawing the free molecules together, and followed each saddle down on both sides. Isomers of one complex are taken to interconvert freely.", "structures": "The lowest few forms of each molecule and the lowest path's saddles were relaxed in ωB97X-D3(BJ), in def2-TZVP with def2-SVP on C and H. So were that path's intermediates, and the reactants' complex and the deepest one where the potential binds them by over 34 kJ/mol, in one whole spin. That functional also gave the harmonic vibrations (by finite differences), the dipoles, the Mayer bond orders and the Hirshfeld charges, whose free atoms are spherical, spin-restricted Hartree–Fock ones.", "energies": "Single points on those structures in def2-TZVPD, with no counterpoise correction. ωB97M-V is the main method, and each molecule has the spin that is lowest in it. Open shells are unrestricted, and so is a singlet saddle, pair's complex or molecule with a partly filled d shell, where ωB97X-D3(BJ) finds that lower. Those states were tested for stability only in that functional, from which the others start. The d⁰ molecules of Cr, Ru and Os were tested too, unless a doubt says otherwise, but are taken as open shells only where all four functionals prefer that by 8 kJ/mol or more, since exact exchange favours it. Other singlet molecules are restricted and untested. r²SCAN has no exact exchange, and usually puts barriers too low. Spin–orbit coupling is left out, but for the levels of free O, OH and halogen atoms, which are from separate first-order PBE0 runs in our DFT code.", "CCSD(T)": "On restricted Hartree–Fock orbitals with a frozen core, in def2-TZVPP, plus MP2's change on going to def2-QZVPP. It isn't extrapolated to a complete basis. Transition metals' outer s and p shells, and the d shells of Ga to Br and In to I, are correlated in these valence bases with no counterpoise correction, which overbinds their saddles and complexes (by up to 26 kJ/mol, or 39%, in a few tests in MP2).", "thermal_terms": "Ideal gases at 1 bar, of rigid rotors with unscaled harmonic vibrations, each in one conformer. The entropy of modes under about 100 cm⁻¹ is damped by Grimme's formula. All the methods share these terms."}, "known_errors": ["Against measurements on small molecules, ωB97M-V missed three of our five marks. Its reaction enthalpies are off by 7 kJ/mol on average (8%) in 27 cases with no transition metal, which passed, and by 20 (24%) in 14 with one, which missed. Its 16 rates of abstraction are off threefold on average, which passed. Its 12 other rates are off twentyfold, and their changes between like cases by 106%, which missed. The worst are its only two of transition metals: Ti(NMe2)4 with NH3 is ten million times too slow, for no known reason, and Fe(CO)4 with H2, which changes spin, 20,000 times too fast. Its 20 activation energies are off by 7 kJ/mol (42%), which missed. In that order CCSD(T), which lacks that Ti case, is off by 6%, 16%, elevenfold, eightfold and 21%. Four more cases have no calculated rate. Nearly all the rates are of silanes and germanes, and none is of Mo, W, Ru, Rh or Ir, nor of an exchange between centres, a silylation, an addition to an oxo or a transfer of O.", "In 47 random cases with a rate, most of them small, a separate search from other random starts gave one over ten times higher in 1 (2%), by 300,000 times, and over ten times lower in 2.", "DFT refines only the potential's lowest saddle for a stage, unless that fails. "], "molecules": {"ZrCl4": {"spin": "singlet", "reacting_bonds": ["Zr–Cl 2.31 Å, order 1.12"], "charges_e": ["Zr +0.63"], "dipole_D": 0.01, "symmetry_number": 12}, "SiF2": {"spin": "singlet", "dipole_D": 1.09, "symmetry_number": 2}, "Zr(SiClF2)Cl3": {"spin": "singlet", "reacting_bonds": ["Zr–Si 2.65 Å, order 0.85", "Si–Cl 2.18 Å, order 0.86"], "charges_e": ["Zr +0.51", "Si +0.37"], "dipole_D": 0.47, "symmetry_number": 1}}, "the_parted_bond_in_the_product": "Zr–Cl 2.69 Å, order 0.43", "reaction_enthalpy_at_298_K_kJ_mol": {"ωB97M-V": -19.0, "PW6B95-D3(BJ)": -31.5, "PBE0-D3(BJ)": -41.8, "r²SCAN-D4": -43.3, "CCSD(T)": -24.9, "range": "24.3 kJ/mol, 76% of their mean size", "signs": "agree"}, "of_which_zero_point_kJ_mol": 6.3, "reaction_entropy_at_298_K_J_mol_K": -151.4, "ωB97M-V_reaction_free_energy_at_1_bar_kJ_mol": {"100 °C": 38.2, "200 °C": 54.1, "300 °C": 70.0, "400 °C": 85.8}, "paths": [{"whole_spin": "singlet", "tries": 216, "path": "The lowest found, which DFT didn't confirm whole, so it has no rate. A lower one may exist.", "stages": [{"no_barrier": "On the potential the free reactants can fall together into an intermediate with both the old and the new bonds with no barrier. ωB97X-D3(BJ) single points at 21 places on that approach, from +0 to -62 kJ/mol over those molecules in their lowest spins, show none over 4 kJ/mol, though one between two of them wouldn't show, and that functional and basis tend to bind more than ωB97M-V does."}, {"no_saddle_in_DFT": "The potential has one between an intermediate with both the old and the new bonds and the product. DFT converged no saddle from it.", "electronic_energy_of_the_potentials_saddle_over_the_free_reactants_kJ_mol": {"ωB97M-V": -24.8, "PW6B95-D3(BJ)": -36.8, "PBE0-D3(BJ)": -46.5, "r²SCAN-D4": -49.0, "range": "24.2 kJ/mol, 62% of their mean size", "signs": "agree"}}], "lowest_complexes_found": [{"what": "an intermediate with both the old and the new bonds", "enthalpy_over_the_free_reactants_at_298_K_kJ_mol": {"ωB97M-V": -47.7, "PW6B95-D3(BJ)": -49.5, "PBE0-D3(BJ)": -40.5, "r²SCAN-D4": -46.4, "range": "9.0 kJ/mol, 20% of their mean size", "signs": "agree"}, "entropy_at_298_K_J_mol_K": -164.1, "parting": ["Zr–Cl 2.64 Å, order 0.48"], "forming": ["Zr–Si 3.02 Å, order 0.05", "Si–Cl 2.28 Å, order 0.76"], "other_bonds_between_the_two": ["Zr–F 2.29 Å, order 0.26", "Zr–F 2.29 Å, order 0.26"], "charge_on_the_first_reactants_atoms_e": -0.02}, {"what": "the reactants' complex", "enthalpy_over_the_free_reactants_at_298_K_kJ_mol": {"ωB97M-V": -36.6, "PW6B95-D3(BJ)": -37.0, "PBE0-D3(BJ)": -35.9, "r²SCAN-D4": -38.8, "range": "2.9 kJ/mol, 8% of their mean size", "signs": "agree"}, "entropy_at_298_K_J_mol_K": -144.7, "parting": ["Zr–Cl 2.46 Å, order 0.71"], "forming": ["Zr–Si 3.43 Å, order 0.05", "Si–Cl 2.52 Å, order 0.45"], "other_bonds_between_the_two": ["Zr–F 2.25 Å, order 0.27"], "charge_on_the_first_reactants_atoms_e": 0.01}]}], "notes_on_the_results": {"doubts": ["In the product the parted bond is only 0.38 Å longer than it was, so some of it remains, as a bridge or as in a σ complex."]}, "run_times": ["search over shapes, conformers and spins, with the learned potential OrbMol-v2, 3 runs (3 to 8 atoms): 10 to 28 s each on 4 vCPUs (AMD EPYC, Intel Xeon).", "ωB97X-D3(BJ) relaxations and vibrations, and single points in four functionals, in PySCF, 2 runs (5 to 8 atoms): 164 to 797 s each on 8 vCPUs (AMD EPYC).", "ωB97X-D3(BJ) relaxations and vibrations, and single points in four functionals, in PySCF (3 atoms): 40 s on 4 vCPUs (AMD EPYC).", "search for a reaction's path, with the learned potential OrbMol-v2, 2 runs (8 atoms): 135 to 334 s each on 16 vCPUs (AMD EPYC).", "ωB97X-D3(BJ) single points along a path, in PySCF (8 atoms): 283 s on 8 vCPUs (AMD EPYC).", "ωB97X-D3(BJ) saddle search and vibrations, and single points in four functionals, in PySCF (8 atoms): 1,131 s on 8 vCPUs (AMD EPYC).", "ωB97X-D3(BJ) relaxation of a complex, its vibrations, and single points in four functionals, in PySCF, 2 runs (8 atoms): 657 to 725 s each on 8 vCPUs (AMD EPYC).", "CCSD(T) in a triple-zeta basis, and MP2 in that and a quadruple-zeta one, in PySCF (5 atoms): 273 s on 8 vCPUs (AMD EPYC).", "CCSD(T) in a triple-zeta basis, and MP2 in that and a quadruple-zeta one, in PySCF (3 atoms): 43 s on 4 vCPUs (AMD EPYC).", "CCSD(T) in a triple-zeta basis, and MP2 in that and a quadruple-zeta one, in PySCF (8 atoms): 3,322 s on 16 vCPUs (AMD EPYC)."]}